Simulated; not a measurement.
{"series": "Reactions with CH4 in the gas: [3+2] addition, by its H–CH3, at a precursor's O", "what_changes": "the precursor, which may be a fragment of one or the product of its earlier exchanges, and may never have been made", "about": "These values are gathered from the members' own records, and the series may have further members that aren't given here. A pair of members is compared in the methods that have both. The methods disagree on it if two put it in opposite orders, each by more than any stated margin, and it's otherwise too close to tell if one is within that margin. Signs are counted likewise. A percentage is null where the mean size is within the margin. Agreement between methods doesn't show that they're right.", "quantities": [{"quantity": "the reaction's enthalpy at 298 K, in kJ/mol", "methods_and_checks": ["Single points in def2-TZVPD in PySCF, on ωB97X-D3(BJ) structures (or in a few cases ωB97X-V's) that the learned potential OrbMol-v2 proposed, with harmonic thermal terms. Each is one reaction of free molecules in the gas, which was listed by rule, and the pair may react faster in another way. Against measurements on small molecules, ωB97M-V missed three of our five marks. Its reaction enthalpies are off by 7 kJ/mol on average (8%) in 27 cases with no transition metal, which passed, and by 20 (24%) in 14 with one, which missed. Its 16 rates of abstraction are off threefold on average, which passed. Its 12 other rates are off twentyfold, and their changes between like cases by 106%, which missed. The worst are its only two of transition metals: Ti(NMe2)4 with NH3 is ten million times too slow, for no known reason, and Fe(CO)4 with H2, which changes spin, 20,000 times too fast. Its 20 activation energies are off by 7 kJ/mol (42%), which missed. In that order CCSD(T), which lacks that Ti case, is off by 6%, 16%, elevenfold, eightfold and 21%. Four more cases have no calculated rate. Nearly all the rates are of silanes and germanes, and none is of Mo, W, Ru, Rh or Ir, nor of an exchange between centres, a silylation, an addition to an oxo or a transfer of O."], "members": [{"member": "CrO2Cl2 + CH4 → Cr(CH3O)(OH)Cl2 (Cr(CH3O)(OH)Cl2 as a triplet)", "note": "Its own record has doubts.", "ωB97M-V": -179.7, "PW6B95-D3(BJ)": -163.4, "PBE0-D3(BJ)": -164.2, "r²SCAN-D4": -71.8}, {"member": "MoO2(acac)2 + CH4 → Mo(CH3O)(acac)2(OH) (acac is acetylacetonate, C5H7O2) (Mo(CH3O)(acac)2(OH) as a triplet)", "note": "Its own record has doubts.", "ωB97M-V": 38.9, "PW6B95-D3(BJ)": 63.8, "PBE0-D3(BJ)": 54.2, "r²SCAN-D4": 97.4}, {"member": "MoO2Br2 + CH4 → Mo(CH3O)(OH)Br2 (Mo(CH3O)(OH)Br2 as a triplet)", "note": "Its own record has doubts.", "ωB97M-V": 81.8, "PW6B95-D3(BJ)": 102.0, "PBE0-D3(BJ)": 95.5, "r²SCAN-D4": 146.0}, {"member": "MoO2Cl2 + CH4 → Mo(CH3O)(OH)Cl2 (Mo(CH3O)(OH)Cl2 as a triplet)", "ωB97M-V": 87.7, "PW6B95-D3(BJ)": 107.0, "PBE0-D3(BJ)": 100.9, "r²SCAN-D4": 151.4}, {"member": "MoO2F2 + CH4 → Mo(CH3O)(OH)F2 (Mo(CH3O)(OH)F2 as a triplet)", "ωB97M-V": 125.5, "PW6B95-D3(BJ)": 142.2, "PBE0-D3(BJ)": 139.1, "r²SCAN-D4": 191.4}, {"member": "MoO2I2 + CH4 → Mo(CH3O)(OH)I2 (Mo(CH3O)(OH)I2 as a triplet)", "note": "Its own record has doubts.", "ωB97M-V": 75.3, "PW6B95-D3(BJ)": 96.2, "PBE0-D3(BJ)": 89.3, "r²SCAN-D4": 139.0}, {"member": "OsO4 + CH4 → OsO2(CH3O)(OH)", "note": "Its own record has doubts.", "ωB97M-V": -74.2, "PW6B95-D3(BJ)": -40.1, "PBE0-D3(BJ)": -35.4, "r²SCAN-D4": 23.9}, {"member": "WO2Cl2 + CH4 → W(CH3O)(OH)Cl2 (W(CH3O)(OH)Cl2 as a triplet)", "note": "Its own record has doubts.", "ωB97M-V": 182.5, "PW6B95-D3(BJ)": 201.9, "PBE0-D3(BJ)": 190.9, "r²SCAN-D4": 230.4}], "agreement": {"margin": 4.0, "all methods": {"on_each_member's_sign": {"agree": 7, "disagree": 1}, "on_each_pair's_order": {"agree": 28, "disagree": 0}}, "PW6B95-D3(BJ) against ωB97M-V": {"on_each_member's_sign": {"agree": 8, "disagree": 0}, "on_each_pair's_order": {"agree": 28, "disagree": 0}, "mean_difference": 21.5, "mean_absolute_difference_as_percent_of_the_mean_size": 20.3, "mean_absolute_difference_in_changes_between_members_as_percent_of_their_mean_size": 4.6}, "PBE0-D3(BJ) against ωB97M-V": {"on_each_member's_sign": {"agree": 8, "disagree": 0}, "on_each_pair's_order": {"agree": 28, "disagree": 0}, "mean_difference": 16.6, "mean_absolute_difference_as_percent_of_the_mean_size": 15.7, "mean_absolute_difference_in_changes_between_members_as_percent_of_their_mean_size": 6.2}, "r²SCAN-D4 against ωB97M-V": {"on_each_member's_sign": {"agree": 7, "disagree": 1}, "on_each_pair's_order": {"agree": 28, "disagree": 0}, "mean_difference": 71.2, "mean_absolute_difference_as_percent_of_the_mean_size": 67.4, "mean_absolute_difference_in_changes_between_members_as_percent_of_their_mean_size": 17.0}}}]}